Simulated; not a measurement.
{"formula": "K8TiP4", "space_group": "Fd-3m", "property": "orbital make-up of the electronic states", "method": {"name": "r²SCAN+rVV10, with Löwdin's projections of the states", "program": "our DFT code", "known_error": "In our tests on 61 crystals, our DFT code and VASP agreed within 0.05 eV on a centre and 1 point on a share nine times in ten, but another choice of orbitals often changes a share by 10 to 60% of itself, and typically moves a centre by 0.1 eV, or by 0.3 for an early metal's d and 0.7 for a metal's p."}, "notes": ["Our DFT code projects the states on free atoms' orbitals, made orthogonal by Löwdin's method, and our own script averages over energy, so counts and shares are approximate.", "A shell's centre is the mean energy of the middle 80% of its filled states, over all its element's atoms, and its marks are the means around their 10% and 90% points. Its count includes its share of the bonds, so a formally empty shell has one too.", "Energies are from the valence-band top, and states are counted down to −17 eV. A shell may have gaps between its marks, so its centre is a mean and needn't be a level. Weight in a distant band can pull a mark far out, and the centre too.", "The shares of the highest filled and the lowest empty state are means over any states that are degenerate with them. Those within 0.3 eV can differ, since a flatter band nearby can outweigh that state."], "caution": "Some of these results are doubtful; see the notes after them.", "structure": {"origin_choice": 2, "cell": {"a": 14.887}, "sites": [["K", "16c", 0, 0, 0], ["K", "48f", 0.4023, 0.125, 0.125], ["Ti", "8a", 0.125, 0.125, 0.125], ["P", "32e", 0.2208, 0.2208, 0.2208]], "relaxed_in": "r²SCAN+rVV10", "starting_structure": "a guess, made by putting other elements into another crystal's structure, and relaxing or resizing it with learned potentials"}, "values": {"filled_shells": {"K 3p": {"electrons_per_atom": 6.0, "centre_eV": -14.67, "lower_mark_eV": -15.0, "upper_mark_eV": -14.1}, "Ti 3d": {"electrons_per_atom": 2.7, "centre_eV": -1.2, "lower_mark_eV": null, "upper_mark_eV": -0.8}, "P 3p": {"electrons_per_atom": 4.6, "centre_eV": -0.94, "lower_mark_eV": -1.7, "upper_mark_eV": -0.2}}, "shares_within_0.3_eV_of_the_valence_band_top_percent": {"P 3p": 90, "Ti 3d": 1, "the rest": 9}, "shares_within_0.3_eV_of_the_conduction_band_bottom_percent": {"Ti 3d": 21, "P 3p": 6, "the rest": 73}, "shares_of_the_highest_filled_state_percent": {"P 3p": 95, "the rest": 5}, "shares_of_the_lowest_empty_state_percent": {"P 3p": 9, "the rest": 91}}, "ground_state": {"method": "r²SCAN+rVV10", "program": "our DFT code", "energy_above_hull_meV_per_atom": 0, "magnetic_order": "none"}, "notes_on_the_results": {"notes": ["Part of Ti 3d lies far down, among the s bands, which pull its lower mark down to −4.0 eV, so that isn't given as a value.", "The highest energy at which K 3p holds most of the states is −14.02 eV, and the next band begins 5.10 eV above that.", "The rest of the states lies in shells that aren't named, such as most elements' outer s, or in no orbital, as between the atoms. At the conduction-band bottom it is so large that the named shells are a poor description. Most metals' empty p shells aren't projected on, so their neighbours' counts and shares take in part of that weight.", "The remaining notes are on the crystal's structure and ground state.", "At its size, the gap in r²SCAN+rVV10 is typically 20 to 40% too narrow, by our tests, and can be under half the real one."]}, "run_times": {"this_property": ["Our DFT code, r²SCAN+rVV10 single point with density of states (26 atoms, 4×4×4 k-mesh, 7×7×7 k-mesh for the density of states): 54 s on 16 vCPUs (Intel Xeon)."]}}